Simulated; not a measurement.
{"material": "F-43m AlSb(110) on F-43m YNiSb(110)", "family": "junctions of semiconductors and insulators", "design": {"substrate": "YNiSb", "film": "AlSb", "fit": 1}, "method": "One abrupt interface between two stoichiometric slabs in vacuum, at 0 K, with the film strained to the substrate. Indices are on the axes of each space group's standard setting. Each crystal was relaxed beforehand in r²SCAN+rVV10 in VASP. The learned potential PET-MAD ranked its faces and endings, and with D3 chose the arrangement, and but for magnetic metals and some other magnets set the film's thinning and inner displacements and each slab's far face, which DFT holds as they are. r²SCAN+rVV10 in our DFT code (PAW, 480 eV, dipole correction) relaxed up to 6 Å on each side of the interface, and the same atoms of each slab alone, for up to three pairs of endings. The values are those of the pair with the highest work of separation less the cost of its two cuts, which is the potential's less what the bare slabs gain in DFT. Band edges are those of the unstrained bulk crystals in HSE06, plus any spin–orbit shift from r²SCAN in VASP, lined up by the atoms' potentials in each slab's middle, and followed to the interface along any field there.", "check_against_measurements": {"summary": "The valence offsets were compared with published measurements on 103 pairs, whatever face was measured, and the conduction offsets on 40, many of them derived from measured gaps. They were 0.91 and 0.93 eV off (root mean square). Half of the valence offsets were within 0.38 eV, but 19 missed by over 1 eV, and the worst by 3.9 eV. Sorted afterwards, those with a face that is said to be made neutral by a partly filled plane, or with a warning of a field, did no better than predicting no change, and those with a gap of over 6 eV were about 1.2 eV off. The work and the dipole are unchecked. About a fifth of the library was added after this comparison: most of its magnets, ordered alloys and semimetals, every crystal of over 24 atoms, and those with Pr, Nd or a noble gas.", "properties": {"valence offset": {"bar": "missed, with a mean error in a change of 0.92 eV, against a bar of 0.35 and 1.76 for predicting no change", "least_change_taken_as_resolved": "0.95 eV"}, "conduction offset": {"bar": "missed, with a mean error in a change of 0.70 eV, against a bar of 0.35 and 1.42 for predicting no change", "least_change_taken_as_resolved": "0.95 eV"}}}, "known_limit": "Our DFT code often warns that a k-mesh, which is shifted off Γ, lacks the crystal's symmetry. For 107 bulk crystals with that warning, the HSE06 gaps were within 0.1 eV of VASP's. Its effect on the slabs is untested.", "warnings": ["Nothing tests how far the two crystals would react in time, or whether this interface could be grown. Other faces, endings or oxygen contents can give very different values."], "substrate": {"formula": "YNiSb", "space_group": "F-43m", "lattice_lengths_A": [6.312, 6.312, 6.312], "face": "(110)", "cells_in_the_ending": 1, "outer_planes_before_relaxing": "YNiSb, YNiSb at 2.2 Å", "on_the_relaxed_bare_face": "each element's outermost atom lies at a depth of 0.0 Å for Sb, 0.1 Å for Y and 0.3 Å for Ni", "hse06_gap_eV": 0.4, "r2scan_rvv10_gap_without_spin_orbit_coupling_eV": 0.4, "spin_orbit_coupling_included": true, "bare_ionisation_energy_eV": 3.8, "bare_electron_affinity_eV": 3.4}, "film": {"formula": "AlSb", "space_group": "F-43m", "lattice_lengths_A": [6.165, 6.165, 6.165], "face": "(110)", "cells_in_the_ending": 1, "outer_planes_before_relaxing": "AlSb, AlSb at 2.2 Å", "on_the_relaxed_bare_face": "each element's outermost atom lies at a depth of 0.0 Å for Sb and 0.8 Å for Al", "note": "The lattice lengths are the unstrained crystal's, and the bare levels the strained film's.", "hse06_gap_eV": 1.55, "r2scan_rvv10_gap_without_spin_orbit_coupling_eV": 1.45, "spin_orbit_coupling_included": true, "bare_ionisation_energy_eV": 5.17, "bare_electron_affinity_eV": 3.62}, "fit": "1 cell of AlSb(110) on 1 of YNiSb(110), with [1-10] along [1-10], in 28.2 Å² and 52 atoms; the film is strained by +2.4% and +2.4% in the plane and −1.4% along its normal", "values": {"valence_offset_eV": -0.83, "conduction_offset_eV": 0.33, "work_of_separation_J_per_m2": 1.86, "shortest_distance_across_A": 2.7, "interface_dipole_eV": 0.54, "alignment": "straddling (type I), with the lower conduction edge in YNiSb and the higher valence edge in YNiSb"}, "standard_errors": {}, "definitions": {"valence_offset_eV": "The film's valence edge less the substrate's.", "conduction_offset_eV": "The film's conduction edge less the substrate's.", "work_of_separation_J_per_m2": "The energy to part the interface into two relaxed slabs, with the film still strained.", "shortest_distance_across_A": "The shortest distance between an atom of the substrate and one of the film.", "interface_dipole_eV": "How far joining raises the film's levels against the substrate's, from where a common vacuum level puts them."}, "search": ["the learned potential PET-MAD, with D3's dispersion, relaxed 32 placings, and has a work of separation of 1.85 J/m² for this one", "YNiSb ends, before relaxing and in one cell of its face, in YNiSb, YNiSb at 2.2 Å", "AlSb ends, before relaxing and in one cell of its face, in AlSb, AlSb at 2.2 Å"], "other_endings": [], "bonding": "shortest distance across 2.70 Å (Sb–Ni, the film's atom first); contacts within 1.17 times their covalent radii and 0.7 Å of both atoms' shortest: Sb–Ni 3.5 per nm² at 2.70 Å, Al–Sb 3.5 per nm² at 2.73 Å, Al–Y 3.5 per nm² at 3.00 Å, Sb–Y 7.1 per nm² at 3.16 Å", "structure": {"cell_A": [[4.463, 0.0, 0.0], [0.0, 6.312, 0.0], [0.0, 0.0, 57.6]], "symbols": "Y Ni Sb Y Ni Sb Y Ni Sb Y Ni Sb Y Ni Sb Y Ni Sb Y Ni Sb Y Ni Sb Y Ni Sb Y Ni Sb Al Sb Al Sb Al Sb Al Sb Al Sb Al Sb Al Sb Al Sb Al Sb Al Sb Al Sb", "substrate_atoms": 30, "positions_from_the_learned_potential_A": [[2.23, 3.2, 6.84], [4.46, 1.51, 7.03], [2.23, 0.06, 6.77], [0.0, 6.31, 9.08], [2.23, 4.71, 9.08], [4.46, 3.17, 9.06], [2.23, 3.16, 11.31], [0.0, 1.58, 11.31], [2.23, 0.0, 11.31], [0.0, 0.0, 13.54], [2.23, 4.73, 13.54], [0.0, 3.16, 13.54], [2.23, 3.16, 15.77], [0.0, 1.58, 15.77], [2.23, 0.0, 15.77], [0.0, 0.0, 18.01], [2.23, 4.73, 18.01], [0.0, 3.16, 18.01], [2.23, 3.16, 20.24], [0.0, 1.58, 20.24], [2.23, 0.0, 20.24], [0.0, 6.31, 22.46], [2.23, 4.73, 22.45], [4.46, 3.16, 22.46], [2.23, 3.16, 24.71], [0.0, 1.59, 24.66], [2.23, 6.31, 24.67], [0.0, 0.01, 26.85], [2.23, 4.75, 26.91], [0.0, 3.23, 26.92], [4.45, 1.27, 50.06], [2.21, 0.02, 50.83], [2.22, 4.91, 48.56], [4.45, 3.37, 48.46], [4.45, 1.71, 46.32], [2.22, 0.16, 46.34], [2.22, 4.87, 44.18], [4.45, 3.33, 44.18], [4.45, 1.72, 42.03], [2.21, 0.17, 42.03], [2.22, 4.87, 39.88], [4.45, 3.33, 39.88], [4.45, 1.72, 37.73], [2.21, 0.17, 37.73], [2.22, 4.87, 35.58], [4.45, 3.33, 35.58], [4.45, 1.71, 33.47], [2.22, 0.18, 33.43], [2.23, 4.89, 31.29], [4.46, 3.37, 31.36], [4.46, 1.8, 29.25], [2.23, 0.06, 29.08]], "relaxed_positions_A": [[2.23, 3.2, 6.84], [4.46, 1.51, 7.03], [2.23, 0.06, 6.77], [0.0, 6.31, 9.08], [2.23, 4.71, 9.08], [4.46, 3.17, 9.06], [2.23, 3.16, 11.31], [0.0, 1.58, 11.31], [2.23, 0.0, 11.31], [0.0, 0.0, 13.54], [2.23, 4.73, 13.54], [0.0, 3.16, 13.54], [2.23, 3.16, 15.77], [0.0, 1.58, 15.77], [2.23, 0.0, 15.77], [0.0, 0.0, 18.01], [2.23, 4.73, 18.01], [0.0, 3.16, 18.01], [2.23, 3.16, 20.24], [0.0, 1.58, 20.24], [2.23, 0.0, 20.24], [-0.0, 6.31, 22.46], [2.23, 4.74, 22.47], [4.46, 3.16, 22.47], [2.23, 3.16, 24.71], [-0.0, 1.58, 24.68], [2.23, 6.31, 24.67], [-0.0, 0.01, 26.85], [2.23, 4.78, 26.9], [-0.0, 3.22, 26.94], [4.46, 1.27, 50.11], [2.22, 0.02, 50.87], [2.23, 4.91, 48.6], [4.46, 3.37, 48.5], [4.46, 1.71, 46.37], [2.23, 0.15, 46.38], [2.22, 4.87, 44.23], [4.45, 3.33, 44.23], [4.46, 1.72, 42.08], [2.22, 0.17, 42.08], [2.22, 4.87, 39.93], [4.45, 3.33, 39.93], [4.46, 1.72, 37.78], [2.22, 0.17, 37.78], [2.22, 4.87, 35.63], [4.45, 3.33, 35.63], [4.46, 1.7, 33.49], [2.22, 0.17, 33.47], [2.23, 4.89, 31.31], [4.46, 3.36, 31.38], [4.46, 1.79, 29.26], [2.23, 0.03, 29.09]], "largest_force_eV_per_A": 0.017}, "run_times": ["structure search with the learned potential PET-MAD and D3 (52 atoms): 116 s on 16 vCPUs (Intel Xeon).", "r²SCAN+rVV10 potentials and edges of a bulk crystal in our DFT code, 2 runs (2 to 3 atoms): 7 to 8 s each on 16 vCPUs (AMD EPYC, Intel Xeon).", "HSE06 band edges of a bulk crystal in our DFT code, 2 runs (2 to 3 atoms): 7 to 15 s each on 16 vCPUs (AMD EPYC).", "r²SCAN+rVV10 relaxation of a slab in our DFT code, 3 runs (22 to 52 atoms): 15 to 117 s each on 16 vCPUs (AMD EPYC).", "r²SCAN+rVV10 single point of a slab in our DFT code, 3 runs (22 to 52 atoms): 11 to 110 s each on 16 vCPUs (AMD EPYC)."]}